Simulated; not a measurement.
{"material": "C2/m Gd₃BiO₃(20-1) on R-3m KSmS₂(0001)", "family": "junctions of semiconductors and insulators", "design": {"substrate": "KSmS2", "film": "Gd3BiO3", "fit": 1}, "method": "One abrupt interface between two stoichiometric slabs in vacuum, at 0 K, with the film strained to the substrate. Indices are on the axes of each space group's standard setting. Each crystal was relaxed beforehand in r²SCAN+rVV10 in VASP. The learned potential PET-MAD ranked its faces and endings, and with D3 chose the arrangement, and but for magnetic metals and some other magnets set the film's thinning and inner displacements and each slab's far face, which DFT holds as they are. r²SCAN+rVV10 in our DFT code (PAW, 480 eV, dipole correction) relaxed up to 6 Å on each side of the interface, and the same atoms of each slab alone, for up to three pairs of endings. The values are those of the pair with the highest work of separation less the cost of its two cuts, which is the potential's less what the bare slabs gain in DFT. Band edges are those of the unstrained bulk crystals in HSE06, plus any spin–orbit shift from r²SCAN in VASP, lined up by the atoms' potentials in each slab's middle, and followed to the interface along any field there.", "check_against_measurements": {"summary": "The valence offsets were compared with published measurements on 103 pairs, whatever face was measured, and the conduction offsets on 40, many of them derived from measured gaps. They were 0.91 and 0.93 eV off (root mean square). Half of the valence offsets were within 0.38 eV, but 19 missed by over 1 eV, and the worst by 3.9 eV. Sorted afterwards, those with a face that is said to be made neutral by a partly filled plane, or with a warning of a field, did no better than predicting no change, and those with a gap of over 6 eV were about 1.2 eV off. The work and the dipole are unchecked. About a fifth of the library was added after this comparison: most of its magnets, ordered alloys and semimetals, every crystal of over 24 atoms, and those with Pr, Nd or a noble gas.", "properties": {"valence offset": {"bar": "missed, with a mean error in a change of 0.92 eV, against a bar of 0.35 and 1.76 for predicting no change", "least_change_taken_as_resolved": "0.95 eV"}, "conduction offset": {"bar": "missed, with a mean error in a change of 0.70 eV, against a bar of 0.35 and 1.42 for predicting no change", "least_change_taken_as_resolved": "0.95 eV"}}}, "known_limit": "Where our DFT code holds a lanthanide's 4f shell in the core, it uses pslibrary's PAW files with an added f projector. That projector was set by agreement with VASP, so a repeat in VASP isn't wholly independent.", "warnings": ["Spin–orbit coupling may close or invert Gd₃BiO₃'s gap, which these edges don't allow for, so they may be out by a few tenths of an eV.", "The 4f electrons of Sm and Gd are held in the core, as for a trivalent atom, by pslibrary's PAW files with an added f projector that was set by agreement with VASP.", "Nothing tests how far the two crystals would react in time, or whether this interface could be grown. Other faces, endings or oxygen contents can give very different values."], "caution": "Some of these results are doubtful; see the notes after them.", "substrate": {"formula": "KSmS2", "space_group": "R-3m", "lattice_lengths_A": [4.114, 4.114, 21.859], "face": "(0001)", "cells_in_the_ending": 2, "outer_planes_before_relaxing": "K, S₂ at 2.1 Å", "on_the_relaxed_bare_face": "each element's outermost atom lies at a depth of 0.0 Å for K, 1.8 Å for S and 3.3 Å for Sm", "hse06_gap_eV": 3.09, "r2scan_rvv10_gap_without_spin_orbit_coupling_eV": 2.55, "spin_orbit_coupling_included": true, "bare_ionisation_energy_eV": 2.59, "bare_electron_affinity_eV": -0.5}, "film": {"formula": "Gd3BiO3", "space_group": "C2/m", "lattice_lengths_A": [13.196, 3.935, 11.794], "face": "(20-1)", "cells_in_the_ending": 1, "outer_planes_before_relaxing": "Bi, Gd at 0.6 Å, O at 0.9 Å, Gd at 1.6 Å", "on_the_relaxed_bare_face": "each element's outermost atom lies at a depth of 0.0 Å for Bi, 0.9 Å for Gd and 1.5 Å for O", "note": "The lattice lengths are the unstrained crystal's, and the bare levels the strained film's.", "hse06_gap_eV": 0.62, "r2scan_rvv10_gap_without_spin_orbit_coupling_eV": 0.48, "spin_orbit_coupling_included": true, "bare_ionisation_energy_eV": 3.29, "bare_electron_affinity_eV": 2.67}, "fit": "2 cells of Gd₃BiO₃(20-1) on 6 of KSmS₂(0001), with [010] along [2-1-10], in 88.0 Å² and 184 atoms; the film is strained by +4.6% and +2.8% in the plane and −3.4% along its normal", "values": {"valence_offset_eV": 0.56, "conduction_offset_eV": -1.91, "work_of_separation_J_per_m2": 0.19, "shortest_distance_across_A": 3.49, "interface_dipole_eV": 1.26, "alignment": "straddling (type I), with the lower conduction edge in Gd₃BiO₃ and the higher valence edge in Gd₃BiO₃"}, "standard_errors": {}, "definitions": {"valence_offset_eV": "The film's valence edge less the substrate's.", "conduction_offset_eV": "The film's conduction edge less the substrate's.", "work_of_separation_J_per_m2": "The energy to part the interface into two relaxed slabs, with the film still strained.", "shortest_distance_across_A": "The shortest distance between an atom of the substrate and one of the film.", "interface_dipole_eV": "How far joining raises the film's levels against the substrate's, from where a common vacuum level puts them."}, "search": ["the learned potential PET-MAD, with D3's dispersion, relaxed 32 placings, and has a work of separation of 0.28 J/m² for this one", "KSmS₂(0001) is made neutral by a partly filled outer plane, and ends, before relaxing and in 2 cells of its face, in K, S₂ at 2.1 Å", "Gd₃BiO₃ ends, before relaxing and in one cell of its face, in Bi, Gd at 0.6 Å, O at 0.9 Å, Gd at 1.6 Å", "the potential has no spin, and was given Y in place of Sm and Y in place of Gd"], "other_endings": [], "bonding": "shortest distance across 3.49 Å (Bi–K, the film's atom first); contacts within 1.17 times their covalent radii and 0.7 Å of both atoms' shortest: Bi–K 2.3 per nm² at 3.49–3.59 Å, Gd–K 1.1 per nm² at 4.45 Å", "structure": {"cell_A": [[4.114, 7.126, 0.0], [-8.229, 7.126, 0.0], [0.0, 0.0, 64.0]], "symbols": "K S S Sm Sm S S K K S S Sm Sm S S K K S S Sm Sm S S K K S S Sm Sm S S K K S S Sm Sm S S K K S S Sm Sm S S K K S S Sm Sm S S K K S S Sm Sm S S K K S S Sm Sm S S K Bi Gd O Gd Gd O O O O Gd Gd O Gd Bi Bi Gd O Gd Gd O O O O Gd Gd O Gd Bi Bi Gd O Gd Gd O O O O Gd Gd O Gd Bi Bi Gd O Gd Gd O O O O Gd Gd O Gd Bi Bi Gd O Gd Gd O O O O Gd Gd O Gd Bi Bi Gd O Gd Gd O O O O Gd Gd O Gd Bi Bi Gd O Gd Gd O O O O Gd Gd O Gd Bi Bi Gd O Gd Gd O O O O Gd Gd O Gd Bi", "substrate_atoms": 72, "positions_from_the_learned_potential_A": [[-2.06, 10.72, 7.65], [-4.12, 9.52, 9.46], [-6.17, 5.92, 9.5], [-2.06, 8.29, 10.89], [-4.12, 11.9, 10.96], [-4.12, 7.15, 12.38], [-2.06, 10.67, 12.38], [-4.11, 9.5, 14.5], [-6.17, 5.94, 14.5], [-2.06, 8.31, 16.62], [-4.11, 11.88, 16.62], [-4.11, 7.13, 18.14], [-2.06, 10.69, 18.14], [-6.17, 5.94, 19.66], [-0.0, 9.5, 19.66], [-2.06, 8.31, 21.78], [-4.11, 11.88, 21.78], [-4.12, 7.11, 23.86], [-2.06, 10.72, 23.85], [-6.17, 5.97, 25.39], [-4.11, 9.48, 25.33], [-4.11, 4.73, 26.75], [-2.05, 8.34, 26.71], [-1.94, 10.63, 28.74], [2.06, 3.6, 7.65], [-0.0, 2.4, 9.46], [2.06, 5.92, 9.5], [-6.17, 8.29, 10.89], [-0.0, 4.77, 10.96], [-0.0, 0.02, 12.38], [-6.17, 10.67, 12.38], [0.0, 2.38, 14.5], [2.06, 5.94, 14.5], [-6.17, 8.31, 16.62], [0.0, 4.75, 16.62], [0.0, 0.0, 18.14], [2.06, 3.56, 18.14], [2.06, 5.94, 19.66], [-4.11, 9.5, 19.66], [-6.17, 8.31, 21.78], [0.0, 4.75, 21.78], [-4.11, 14.23, 23.86], [2.06, 3.59, 23.85], [2.07, 5.95, 25.38], [0.01, 2.35, 25.31], [-4.1, 11.85, 26.81], [-6.17, 8.35, 26.76], [2.04, 3.61, 28.76], [-2.06, 3.6, 7.65], [-0.0, 9.52, 9.46], [-2.06, 5.92, 9.5], [2.06, 8.29, 10.89], [-4.12, 4.77, 10.96], [-0.0, 7.15, 12.38], [-2.06, 3.54, 12.38], [0.0, 9.5, 14.5], [-2.06, 5.94, 14.5], [2.06, 8.31, 16.62], [-4.11, 4.75, 16.62], [0.0, 7.13, 18.14], [-2.06, 3.56, 18.14], [-2.06, 5.94, 19.66], [-0.0, 2.38, 19.66], [2.06, 8.31, 21.78], [-4.11, 4.75, 21.78], [0.01, 7.1, 23.85], [-2.05, 3.59, 23.84], [-2.05, 5.96, 25.37], [-0.0, 9.48, 25.29], [-0.0, 4.73, 26.79], [2.06, 8.33, 26.72], [-2.1, 3.51, 28.66], [0.59, 7.3, 56.35], [-4.67, 12.73, 55.26], [-7.71, 7.35, 54.64], [-0.63, 10.39, 54.78], [-1.59, 1.45, 53.95], [-2.84, 11.67, 54.38], [-2.03, 8.82, 53.97], [0.7, 9.63, 53.26], [2.33, 6.31, 53.46], [-3.92, 9.92, 53.32], [-0.71, 8.06, 52.25], [-7.33, 7.14, 51.62], [2.99, 5.93, 51.44], [-1.41, 10.83, 50.8], [2.02, 8.86, 50.15], [-6.48, 6.65, 49.51], [-4.37, 12.58, 49.27], [-1.13, 8.3, 48.54], [2.19, 6.42, 47.95], [-3.32, 9.56, 47.68], [-0.27, 10.19, 47.49], [0.39, 7.41, 47.12], [-0.66, 0.91, 46.93], [-2.06, 11.18, 46.65], [1.25, 9.3, 46.06], [-3.73, 12.16, 45.33], [-7.79, 7.4, 45.09], [-1.9, 8.73, 44.45], [1.53, 6.77, 43.8], [-2.85, 11.68, 43.16], [-6.91, 6.92, 42.92], [0.44, 9.77, 42.19], [-0.36, 0.76, 41.6], [-1.75, 11.03, 41.33], [-0.76, 8.1, 41.14], [1.96, 8.88, 40.77], [2.97, 5.94, 40.58], [-2.55, 9.08, 40.3], [0.76, 7.21, 39.71], [-6.28, 6.5, 38.98], [-4.16, 12.43, 38.74], [-0.33, 10.21, 38.1], [-1.02, 1.11, 37.45], [-3.36, 9.57, 36.93], [-3.31, 11.91, 36.67], [0.01, 7.6, 35.94], [-4.77, 12.77, 35.06], [-2.08, 8.79, 35.28], [0.91, 9.55, 34.99], [1.55, 6.75, 34.35], [-7.87, 7.43, 33.97], [-1.0, 10.55, 34.38], [2.24, 8.71, 33.54], [-3.08, 11.67, 33.71], [-6.1, 6.39, 33.08], [-1.05, 8.56, 31.79], [-1.47, 3.73, 56.35], [-6.73, 9.16, 55.26], [-5.65, 10.91, 54.64], [-2.69, 6.83, 54.78], [0.47, 5.01, 53.95], [-4.89, 8.1, 54.38], [-4.08, 5.26, 53.97], [-1.36, 6.06, 53.26], [0.27, 2.74, 53.46], [-5.98, 6.36, 53.32], [-2.76, 4.5, 52.25], [-5.27, 10.7, 51.62], [0.93, 2.37, 51.44], [-3.47, 7.26, 50.8], [-0.04, 5.3, 50.15], [-4.42, 10.21, 49.51], [-6.42, 9.02, 49.27], [-3.19, 4.74, 48.54], [0.13, 2.85, 47.95], [-5.38, 5.99, 47.68], [-2.33, 6.63, 47.49], [-1.66, 3.85, 47.12], [1.4, 4.47, 46.93], [-4.11, 7.61, 46.65], [-0.81, 5.74, 46.06], [-5.79, 8.59, 45.33], [-5.73, 10.96, 45.09], [-3.96, 5.17, 44.45], [-0.53, 3.21, 43.8], [-4.91, 8.12, 43.16], [-4.86, 10.49, 42.92], [-1.62, 6.21, 42.19], [1.7, 4.33, 41.6], [-3.81, 7.46, 41.33], [-2.82, 4.53, 41.14], [-0.1, 5.32, 40.77], [0.91, 2.38, 40.58], [-4.6, 5.52, 40.3], [-1.3, 3.65, 39.71], [-4.22, 10.06, 38.98], [-6.22, 8.87, 38.74], [-2.39, 6.64, 38.1], [1.04, 4.68, 37.45], [-5.44, 6.05, 36.91], [-5.35, 8.39, 36.65], [-1.78, 3.95, 36.01], [-6.8, 9.2, 35.02], [-4.84, 5.73, 34.81], [-1.2, 5.89, 34.87], [-0.46, 3.15, 34.3], [-5.9, 11.06, 33.97], [-2.98, 7.06, 34.23], [0.32, 5.11, 33.5], [-5.0, 8.28, 33.61], [-4.28, 10.14, 32.74], [-3.46, 4.43, 31.79]], "relaxed_positions_A": [[-2.06, 10.72, 7.65], [-4.12, 9.52, 9.46], [-6.17, 5.92, 9.5], [-2.06, 8.29, 10.89], [-4.12, 11.9, 10.96], [-4.12, 7.15, 12.38], [-2.06, 10.67, 12.38], [-4.11, 9.5, 14.5], [-6.17, 5.94, 14.5], [-2.06, 8.31, 16.62], [-4.11, 11.88, 16.62], [-4.11, 7.13, 18.14], [-2.06, 10.69, 18.14], [-6.17, 5.94, 19.66], [0.0, 9.5, 19.66], [-2.06, 8.31, 21.78], [-4.11, 11.88, 21.78], [-4.11, 7.12, 23.89], [-2.06, 10.72, 23.88], [-6.16, 5.96, 25.46], [-4.1, 9.49, 25.4], [-4.09, 4.74, 26.89], [-2.04, 8.33, 26.87], [-1.93, 10.64, 28.82], [2.06, 3.6, 7.65], [-0.0, 2.4, 9.46], [2.06, 5.92, 9.5], [-6.17, 8.29, 10.89], [-0.0, 4.77, 10.96], [-0.0, 0.02, 12.38], [-6.17, 10.67, 12.38], [0.0, 2.38, 14.5], [2.06, 5.94, 14.5], [-6.17, 8.31, 16.62], [0.0, 4.75, 16.62], [0.0, 0.0, 18.14], [2.06, 3.56, 18.14], [2.06, 5.94, 19.66], [-4.11, 9.5, 19.66], [-6.17, 8.31, 21.78], [0.0, 4.75, 21.78], [-4.1, 14.23, 23.9], [2.07, 3.58, 23.89], [2.07, 5.97, 25.45], [0.0, 2.36, 25.38], [-4.09, 11.86, 26.96], [-6.17, 8.34, 26.91], [2.03, 3.57, 28.74], [-2.06, 3.6, 7.65], [-0.0, 9.52, 9.46], [-2.06, 5.92, 9.5], [2.06, 8.29, 10.89], [-4.12, 4.77, 10.96], [-0.0, 7.15, 12.38], [-2.06, 3.54, 12.38], [0.0, 9.5, 14.5], [-2.06, 5.94, 14.5], [2.06, 8.31, 16.62], [-4.11, 4.75, 16.62], [0.0, 7.13, 18.14], [-2.06, 3.56, 18.14], [-2.06, 5.94, 19.66], [0.0, 2.38, 19.66], [2.06, 8.31, 21.78], [-4.11, 4.75, 21.78], [0.02, 7.1, 23.88], [-2.04, 3.58, 23.87], [-2.05, 5.97, 25.43], [0.02, 9.48, 25.38], [0.01, 4.74, 26.91], [2.07, 8.34, 26.89], [-2.06, 3.58, 28.8], [0.58, 7.27, 56.5], [-4.68, 12.7, 55.4], [-7.71, 7.32, 54.78], [-0.64, 10.36, 54.92], [-1.6, 1.42, 54.09], [-2.84, 11.64, 54.52], [-2.03, 8.79, 54.11], [0.69, 9.6, 53.4], [2.32, 6.28, 53.6], [-3.93, 9.89, 53.46], [-0.71, 8.03, 52.39], [-7.34, 7.11, 51.76], [2.98, 5.9, 51.58], [-1.42, 10.8, 50.94], [2.01, 8.83, 50.3], [-6.49, 6.62, 49.65], [-4.37, 12.55, 49.42], [-1.14, 8.27, 48.69], [2.18, 6.39, 48.09], [-3.33, 9.53, 47.82], [-0.28, 10.16, 47.63], [0.39, 7.38, 47.26], [-0.66, 0.88, 47.07], [-2.06, 11.15, 46.79], [1.24, 9.27, 46.2], [-3.74, 12.13, 45.47], [-7.79, 7.37, 45.23], [-1.91, 8.7, 44.59], [1.52, 6.74, 43.95], [-2.86, 11.65, 43.3], [-6.92, 6.89, 43.07], [0.43, 9.74, 42.34], [-0.36, 0.73, 41.74], [-1.76, 11.0, 41.47], [-0.77, 8.07, 41.28], [1.95, 8.85, 40.91], [2.96, 5.91, 40.72], [-2.55, 9.05, 40.44], [0.75, 7.18, 39.85], [-6.29, 6.47, 39.12], [-4.17, 12.4, 38.88], [-0.34, 10.18, 38.24], [-1.02, 1.08, 37.6], [-3.35, 9.56, 36.98], [-3.32, 11.88, 36.76], [0.0, 7.6, 36.03], [-4.85, 12.75, 35.13], [-2.01, 8.77, 35.38], [0.85, 9.49, 35.06], [1.48, 6.76, 34.37], [-7.93, 7.45, 34.08], [-1.01, 10.5, 34.21], [2.29, 8.75, 33.6], [-3.21, 11.73, 33.73], [-6.22, 6.45, 33.12], [-1.77, 8.63, 31.78], [-1.47, 3.7, 56.5], [-6.74, 9.13, 55.4], [-5.66, 10.88, 54.78], [-2.69, 6.8, 54.92], [0.46, 4.98, 54.09], [-4.9, 8.07, 54.52], [-4.09, 5.23, 54.11], [-1.37, 6.03, 53.4], [0.27, 2.71, 53.6], [-5.99, 6.33, 53.46], [-2.77, 4.47, 52.39], [-5.28, 10.67, 51.76], [0.93, 2.34, 51.58], [-3.47, 7.23, 50.94], [-0.04, 5.27, 50.3], [-4.43, 10.18, 49.65], [-6.43, 8.99, 49.42], [-3.19, 4.71, 48.69], [0.13, 2.82, 48.09], [-5.38, 5.96, 47.82], [-2.33, 6.6, 47.63], [-1.67, 3.82, 47.26], [1.4, 4.44, 47.07], [-4.12, 7.58, 46.79], [-0.82, 5.71, 46.2], [-5.8, 8.56, 45.47], [-5.74, 10.93, 45.23], [-3.96, 5.14, 44.59], [-0.53, 3.18, 43.95], [-4.92, 8.09, 43.3], [-4.86, 10.46, 43.07], [-1.63, 6.18, 42.34], [1.69, 4.3, 41.74], [-3.82, 7.43, 41.47], [-2.82, 4.5, 41.28], [-0.11, 5.29, 40.91], [0.9, 2.35, 40.72], [-4.61, 5.49, 40.44], [-1.31, 3.62, 39.85], [-4.23, 10.03, 39.12], [-6.23, 8.84, 38.88], [-2.4, 6.61, 38.24], [1.03, 4.65, 37.6], [-5.46, 6.0, 36.96], [-5.34, 8.33, 36.78], [-1.91, 3.97, 36.09], [-6.8, 9.21, 35.17], [-4.94, 5.71, 34.79], [-1.2, 5.93, 35.05], [-0.49, 3.14, 34.55], [-6.0, 11.06, 34.06], [-3.0, 7.04, 34.19], [0.17, 5.06, 33.58], [-5.13, 8.32, 33.74], [-4.36, 10.13, 32.75], [-2.8, 4.45, 32.09]], "largest_force_eV_per_A": 0.227}, "notes_on_the_results": {"warnings": ["KSmS₂'s bare levels, and so the dipole, are those of its partly filled plane, and may be far from a real surface's. So may the line-up, where the crystals hardly bond.", "The slab of Gd₃BiO₃ carries a field, by which its levels are put 0.32 eV higher at the interface than in its middle. The values are less sure for that.", "In the slab of Gd₃BiO₃, the elements' potentials have shifted from the bulk's by amounts that differ by 0.28 eV, and their mean places its edges.", "Alone, the slab of Gd₃BiO₃ has states deep in its gap, as a face that isn't fully reconstructed does. Its bare levels, the dipole and the work may therefore be far from a real surface's, and so may the line-up where the crystals hardly bond.", "The joined cell has next to no gap in r²SCAN, so the offsets depend on how the states there are filled.", "Relaxation hadn't settled in the joined cell (0.23 eV/Å)."]}, "run_times": ["structure search with the learned potential PET-MAD and D3 (184 atoms): 238 s on 16 vCPUs (Intel Xeon).", "r²SCAN+rVV10 potentials and edges of a bulk crystal in our DFT code (4 atoms): 5 s on 16 vCPUs (AMD EPYC).", "HSE06 band edges of a bulk crystal in our DFT code, 2 runs (4 to 14 atoms): 26 to 165 s each on 16 vCPUs (Intel Xeon).", "r²SCAN+rVV10 potentials and edges of a bulk crystal in our DFT code (14 atoms): 13 s on 16 vCPUs (Intel Xeon).", "r²SCAN+rVV10 relaxation of a slab in our DFT code, 4 runs (112 to 184 atoms): 2,831 to 6,881 s each on 16 vCPUs (Intel Xeon).", "r²SCAN+rVV10 single point of a slab in our DFT code (184 atoms): 1,836 s on 60 vCPUs (Intel Xeon).", "r²SCAN+rVV10 relaxation of a slab in our DFT code (72 atoms): 149 s on 16 vCPUs (Intel Xeon).", "r²SCAN+rVV10 single point of a slab in our DFT code (72 atoms): 70 s on 16 vCPUs (Intel Xeon).", "r²SCAN+rVV10 single point of a slab in our DFT code (112 atoms): 791 s on 16 vCPUs (Intel Xeon)."]}